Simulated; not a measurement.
{"property": "local vibrational modes of a defect", "host": "3C-SiC", "formula": "SiC", "defect": "an interstitial C", "symbol": "C_i", "charge": "0", "space_group_of_the_host": "F-43m", "series": ["Local modes of an interstitial atom in 3C-SiC", "Local modes of C_i in 3C-SiC, by charge", "Local modes of C_i(0) across hosts"], "method": "Every value is calculated by DFT, and not measured, in the plane-wave PAW program VASP 6.6.1, and is in the meta-GGA r²SCAN unless it's under another method's name. The cell has 90 sites, on the lattice of r²SCAN in our DFT code, with one mean-value k-point, a cutoff of 500 eV and the PAW files C_GW_new and Si. Each run began with a rough one in PBEsol. The form and spin that it starts from were the lowest at this charge in HSE06, in a search of many sites, shapes and spins in our DFT code, in which this charge is stable for some Fermi levels. That leaves out states whose carrier spreads into the host's bands. Such a search misses a lower form in about 4% of cases. r²SCAN relaxed that start, and moved the light atom (C#1) by ±0.02 Å along three axes. The other force constants began as the perfect supercell's in r²SCAN, with guessed springs for new bonds. Those that a local mode needs were then calculated, by further moves along it, until at least 95% of it lay along calculated moves. That analysis is by our own code. To compare methods, the screened hybrid HSE06 and the GGAs PBEsol and RPBE were each set to relax the defect in that cell, and to move it there along the highest of those modes, up to three (only the highest of a degenerate set), allowing for a small change in their shape. All keep that one lattice. Each method's own would change its values. There is no dispersion term, spin–orbit coupling, temperature or zero-point expansion of the lattice.", "lab_check": "For modes of heavier atoms, r²SCAN passed a check against 45 measured lines in semiconductors, with none in an oxide. It found no mode for one. Its harmonic values of the rest were 2.0% off on average and 9% at worst, and its changes between defects in one host were 8% off, with the right sign in 269 of the 270 that were over 3%. HSE06 was about 2% off, and PBEsol and RPBE 3 to 4% too low. Over both H and heavier atoms, 45 isotope shifts were 4.6% off. Most of the measured lines were read in abstracts, reviews and tables, and no mode in a gap of the host's bands was among them.", "known_error": "In 95 defects in oxides, nitrides and other crystals with wide gaps, a cell of about twice this size changed local modes by 0.5% on average and 2.6% at most, but for one that relaxed otherwise. A 2×2×2 k-mesh changed those of about 120 defects by 0.2% on average and 3% at most. Harder PAW files at 950 eV changed 115 defects' modes by 0.5% on average and 7% at most. Moving every atom changed three defects' by at most 0.2%. A mode near a band's edge can count as local in one cell and not in another, and one can be missed if it's weakly localised, above all in a gap, or if it lies mostly on a displaced neighbour. Under 1,000 cm⁻¹ HSE06's values, which come from its forces, are now and then rough. ", "definitions": "A local mode here lies outside the perfect crystal's phonon bands (over 1% above their top, or in a gap and 2.5% clear of them), and has at least 30% of its kinetic energy on the light atoms and their neighbours. The defect's other atoms may have modes of their own, which are given apart, and only where they were calculated and lie over 2% above the bands. The point group is that of the atoms within about 3 Å of the defect, to 0.05 Å. Modes that it makes degenerate are given as one, at their mean, since the cell's shape and its k-points can split them, and can lower the point group too. Wavenumbers are harmonic unless they're called anharmonic, and are for each element's commonest isotope. Whether a mode shows in infrared absorption or Raman scattering isn't calculated. A light atom's force constants and own wavenumbers are with every other atom held, along its three principal axes, and aren't lines of a spectrum. Its quartiles are those of the wavenumbers among which its kinetic energy along that axis is shared once all atoms move. Inside the host's bands these are rough, since they rest mostly on the perfect crystal's force constants, and are no sharp lines. A small v is a vacancy.", "notes": ["In the search another spin lay within about 0.1 eV, so its spin is undecided."], "structure_in_r²SCAN": {"shape": "One C lies 0.69 Å from a 4-fold site of C, with 1 C at 1.38 Å and 2 Si at 1.77 Å. Of the host's other atoms, these have drawn apart: Si–C from 1.89 to 2.61 Å and Si–C from 1.89 to 2.58 Å.", "point_group": "D2d", "atoms_Å": {"C#1": "0.000 0.000 0.000", "C#2": "0.010 -0.021 -1.375", "Si#3": "-1.172 1.165 0.629", "Si#4": "1.168 -1.178 0.624", "Si#5": "-1.168 -1.186 -1.999", "Si#6": "1.177 1.161 -1.995"}, "largest_force_left_eV/Å": 0.008}, "electrons_in_r²SCAN": {"net_spin_μB": 2, "moments_in_the_atoms'_spheres_μB": {"C#1": 0.44, "C#2": 0.44}, "least_gap_within_one_spin_at_the_k_point_eV": 1.0, "energies_of_other_net_spins_above_it_unrelaxed_eV": {"0 μB, with every electron paired (opposed spins weren't tried, and may lie lower)": 0.87, "4 μB": 2.7}}, "top_of_the_host's_phonon_bands_in_r²SCAN": "965 cm⁻¹, from the force constants of a perfect cell of 216 sites. Those lack the long-range field of the longest longitudinal optical waves, which may lie higher, or in a gap. Without that field a gap among the optical bands can also close, and a mode in it then isn't listed.", "local_modes": [{"r²SCAN_wavenumber_cm⁻¹": 1432, "degeneracy": 1, "lies": "48% above the host's phonon bands", "motion": "It mainly stretches C#2–C#1.", "shares_of_its_kinetic_energy": {"C#1": 0.5, "C#2": 0.5}, "moves_for_a_longest_of_1": {"C#1": "-0.02 0.03 1.00", "C#2": "0.00 -0.02 -1.00"}, "changes_of_bonds_with_those_moves": {"C#1–C#2": 2.0, "C#1–Si#3": -0.43, "C#1–Si#4": -0.34}, "direction_of_C#1's_move": "2° from a ⟨100⟩ direction", "isotopes_in_r²SCAN": [{"change": "¹³C in place of ¹²C at C#1", "wavenumber_cm⁻¹": 1404, "shift_cm⁻¹": -27.6}, {"change": "¹³C in place of ¹²C at C#2", "wavenumber_cm⁻¹": 1404, "shift_cm⁻¹": -27.5}], "by_method_cm⁻¹": {"r²SCAN": 1432, "HSE06": 1454, "PBEsol": 1412, "RPBE": 1410}, "methods'_range_as_%_of_their_mean": 3.1}, {"r²SCAN_wavenumber_cm⁻¹": 1040, "degeneracy": 2, "split_in_this_cell_into_cm⁻¹": [1041, 1038], "lies": "8% above the host's phonon bands", "shares_of_its_kinetic_energy": {"C#1": 0.38, "C#2": 0.38, "Si#3": 0.05, "Si#5": 0.05, "Si#4": 0.05, "Si#6": 0.05}, "isotopes_in_r²SCAN": [{"change": "¹³C in place of ¹²C at C#1", "wavenumber_cm⁻¹": 1024, "shift_cm⁻¹": -15.4}], "by_method_cm⁻¹": {"r²SCAN": 1041, "HSE06": 1039, "PBEsol": 998, "RPBE": 1015}, "methods'_range_as_%_of_their_mean": 4.2}], "light_atoms_in_r²SCAN": [{"atom": "C#1", "neighbours_Å": {"C#2": 1.375, "Si#3": 1.768, "Si#4": 1.772}, "principal_axes": [{"axis": "-0.05 0.06 1.00", "force_constant_eV/Å²": 50.3, "own_wavenumber_cm⁻¹": 1067, "quartiles_cm⁻¹": [400, 930, 1430]}, {"axis": "-0.71 0.70 -0.08", "force_constant_eV/Å²": 37.9, "own_wavenumber_cm⁻¹": 926, "quartiles_cm⁻¹": [1040, 1040, 1040]}, {"axis": "0.71 0.71 -0.01", "force_constant_eV/Å²": 4.74, "own_wavenumber_cm⁻¹": 328, "quartiles_cm⁻¹": [220, 270, 360]}]}], "bonds_by_method_Å": {"C#1–C#2": {"r²SCAN": 1.375, "HSE06": 1.372, "PBEsol": 1.37, "RPBE": 1.377}}, "host_crystal": {"primitive_cell_Å": ["2.1783 -2.1783 0.0000", "-2.1783 0.0000 -2.1783", "2.1783 2.1783 0.0000"], "supercell_matrices": {"90 sites": [[1, 2, 4], [-1, 3, 1], [-4, -3, -2]]}}, "run_times": ["r²SCAN relaxation, force constants and local modes, in VASP, in the small cell (91 atoms): 2,470 s on 16 vCPUs (AMD EPYC).", "HSE06 relaxation and displacements, in VASP, in the small cell (91 atoms): 1,039 s on 32 vCPUs (AMD EPYC).", "PBEsol relaxation and displacements, in VASP, in the small cell (91 atoms): 635 s on 16 vCPUs (AMD EPYC).", "RPBE relaxation and displacements, in VASP, in the small cell (91 atoms): 314 s on 16 vCPUs (AMD EPYC).", "r²SCAN single point at another spin, in VASP, in the small cell, 2 runs (91 atoms): 100 to 280 s each on 16 vCPUs (AMD EPYC)."]}